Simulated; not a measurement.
{"title": "Diffusion of Ar through Pd, as an interstitial", "series": ["Ar in elemental metals, between the sites", "Light impurities in Pd, between the sites"], "method": "Plane-wave PAW DFT in VASP 6.6.1, in a neutral periodic cell of the ideal crystal, of fixed size, with no spin–orbit coupling. The supercells have no spin, though PBEsol tested the guest's main structures for a moment. The learned potentials PET-OMat-S 1.0 and PET-MAD-S 1.6 proposed structures and shaped the optimiser's steps, and give none of the values. r²SCAN relaxed them with quicker settings: a coarse 2×2×2 k-mesh, a smearing of 0.2 eV, a cutoff of 400 eV, and softer PAW datasets, some with fewer semicore shells. Those also gave the guest's force constants, by central differences with the host held still. Its final energies are single points at 500 eV, with the recommended or harder datasets, on a 5×5×5 mesh in the coarse mesh's density (Harris's energy), extrapolated from a smearing of 0.1 eV to none. For those each structure was given any symmetry that it had within 0.1 Å, and stretched to those datasets' lattice, which was relaxed at 800 eV. r²SCAN+rVV10, PBEsol and RPBE gave single points at those structures on the coarse mesh, stretched to each one's own lattice (for r²SCAN+rVV10 only to first order, by the pressure), and take r²SCAN's correction for the mesh and its force constants. Each relaxed its own gases and elements.", "search": "Between them the potentials found 8 forms and tried 50 paths. r²SCAN's runs on those that could matter numbered 27 for single points, 3 for relaxations and 6 for searches for saddles. Each new saddle that converged was followed down to its ends. Twenty random cases were searched again, harder and from another seed but with the same potentials. They gave no path that was over 0.02 eV (1%) lower. The guest may push out a host atom that stays near, but the crystal has no other defect. In a real film, grain boundaries are often much faster than the lattice.", "definitions": "A migration barrier is the highest saddle of the lowest path found on which the guest can travel without end in those directions, over its lowest form. Directions are on the conventional cell's three axes. The diffusivity is a lone interstitial's, from harmonic transition-state theory for each hop found, summed over the crystal's network of them. It counts only the guest's own vibrations, and leaves out the host's, tunnelling, recrossing, expansion, melting and changes of phase. The theory fails where a barrier is under a few kT, and an error of 0.1 eV is 0.75 decades at 400 °C. The activation energy and D₀ are those of the tangent to ln D against 1/kT. The permeability is the interstitials' steady flux times a film's thickness, with 1 bar of each named gas on one side and no guest on the other. It assumes a dilute solution, surfaces in equilibrium with the gases, and that no compound of the guest forms, so under a reactive gas it's only a coefficient, to be scaled down to the guest's real activity. A relaxation volume is the defect's swelling of the crystal at a fixed shape: the rise in the cell's pressure times its volume, over the bulk modulus for an even scaling of the perfect crystal. A free crystal's can differ much where the crystal is anisotropic or its atoms shift under pressure, and a small one even in sign. The strain energy is roughly what the even swelling would release, and hasn't been taken off.", "known_errors": "We found no sound measurement for this sort of guest and host, so these values are unchecked. In tests, a still finer mesh moved barriers by up to 0.04 eV (3%) in eight cases, harder datasets at 600 eV by up to 0.01 eV (1%) in six, and a self-consistent density by as much in five. The fine mesh's own correction can be 0.2 eV (about 10%), so the path that the coarse one chose may not be quite the lowest. The cell's size wasn't tested. Relaxation volumes come from the coarse mesh, and were up to 12% off for five interstitials, and probably about 20% for copper's vacancy, though one doubtful test gave 50%. A hop that seemed to lie well under the highest had only one single point, which can miss its top.", "doubts": ["With spin, r²SCAN makes this crystal ferromagnetic, though PBEsol doesn't. These runs leave that out.", "Some of these results are doubtful; see the notes after them."], "host": {"name": "Pd", "structure": "face-centred cubic", "space_group": "Fm-3m (225)", "r²SCAN lattice constants, Å": [3.915, 3.915, 3.915], "r²SCAN bulk modulus, under a uniform stretch with no relaxation, GPa": 184, "supercell": "108 sites, about 12 Å or more from their images"}, "traps": "In r²SCAN, a vacancy binds this guest by 4.96 eV. With vacancies in equilibrium, r²SCAN has only about 10^-27 of the guests as interstitials at 400 °C. So a measured diffusivity would be that much lower, unless the guest moves faster with vacancies, which wasn't calculated. Such traps lower the effective diffusivity, but not the steady permeation by interstitials.", "values": {"migration barrier in all three dimensions, eV": {"static": {"r²SCAN": 0.24, "r²SCAN+rVV10": 0.15, "PBEsol": 0.06, "RPBE": 0.36}, "with zero-point energies": {"r²SCAN": 0.24, "r²SCAN+rVV10": 0.15, "PBEsol": 0.04, "RPBE": 0.36}}, "agreement": "r²SCAN, r²SCAN+rVV10, PBEsol and RPBE put the lowest static barrier from 0.06 to 0.36 eV, a spread of 125% of r²SCAN's value. Only r²SCAN is at its own minimum and saddle, which may explain part of that.", "diffusivity": {"log₁₀ D, with D in m²/s": {"100 °C": {"r²SCAN": -11.0, "r²SCAN+rVV10": -10.0, "PBEsol": -8.1, "RPBE": -12.4}, "400 °C": {"r²SCAN": -9.5, "r²SCAN+rVV10": -9.0, "PBEsol": -7.7, "RPBE": -10.3}, "800 °C": {"r²SCAN": -8.8, "r²SCAN+rVV10": -8.5, "PBEsol": -7.6, "RPBE": -9.3}}, "activation energy at 400 °C, eV": {"r²SCAN": 0.24, "r²SCAN+rVV10": 0.16, "PBEsol": 0.05, "RPBE": 0.35}, "log₁₀ D₀ at 400 °C, with D₀ in m²/s": {"r²SCAN": -7.7, "r²SCAN+rVV10": -7.7, "PBEsol": -7.4, "RPBE": -7.6}}, "log₁₀ of the permeability, in atoms m⁻¹ s⁻¹": {"under Ar": {"100 °C": {"r²SCAN": -100.7, "r²SCAN+rVV10": -101.7, "PBEsol": -108.2, "RPBE": -100.0}, "400 °C": {"r²SCAN": -48.7, "r²SCAN+rVV10": -49.2, "PBEsol": -52.9, "RPBE": -48.3}, "800 °C": {"r²SCAN": -24.5, "r²SCAN+rVV10": -24.9, "PBEsol": -27.2, "RPBE": -24.3}}}}, "the lowest form, in r²SCAN": {"form": "The guest is on a site of Pd, 0.05 Å from its centre. Site with no atom of its own within 0.7 Å: Pd (2.7 Å from the guest). An atom of Pd (3.0 Å from the guest) lies off the sites, or shares one. An atom of Pd (3.0 Å from the guest) lies off the sites, or shares one.", "guest's nearest atoms' distances, Å": {"Pd": [2.87, 2.88, 2.88, 2.89, 2.89, 2.89, 2.89, 2.95, 2.95, 2.95, 2.95, 2.97, 2.97]}, "guest's Bader charge, e": -0.06, "guest's Bader volume, Å³": 15.3, "quanta of the guest's vibrations, meV": [20, 22, 22], "relaxation volume, Å³": 39.1, "strain energy of the fixed cell, eV": 0.54, "atoms around the guest (x y z from it, Å)": "Pd 0.00 2.03 2.03; Pd 0.00 2.09 -1.99; Pd 0.00 -1.99 2.09; Pd 2.02 0.07 2.07; Pd -2.02 0.07 2.07; Pd 2.02 2.07 0.07; Pd -2.02 2.07 0.07; Pd 2.13 0.34 -2.00; Pd -2.13 0.34 -2.00; Pd 2.13 -2.00 0.34; Pd -2.13 -2.00 0.34; Pd 1.17 -1.93 -1.93; Pd -1.17 -1.93 -1.93"}, "the highest saddle for travel in all three dimensions, in r²SCAN": {"on a hop in which": "the guest moves 1.38 Å", "form": "The guest lies 1.42 Å from the nearest site, which is one of Pd. Site with no atom of its own within 0.7 Å: Pd (1.4 Å from the guest). An atom of Pd (2.2 Å from the guest) lies off the sites, or shares one.", "guest's nearest atoms' distances, Å": {"Pd": [2.23, 2.27, 2.27, 2.55, 2.8, 2.8]}, "guest's Bader charge, e": -0.07, "guest's Bader volume, Å³": 12.9, "quanta of the guest's vibrations across the path, meV": [22, 41], "relaxation volume, Å³": 33.1, "strain energy of the fixed cell, eV": 0.39, "atoms around the guest (x y z from it, Å)": "Pd -0.82 1.90 0.82; Pd -0.69 -1.08 -1.87; Pd 1.87 -1.08 0.69; Pd 1.55 1.30 -1.55; Pd -0.58 -0.81 2.61; Pd -2.61 -0.81 0.58; Pd -0.57 -2.81 0.57; Pd -2.53 1.19 -1.39; Pd 1.39 1.19 2.53; Pd 1.42 -2.76 -1.42"}, "path": {"about": "These hops can be repeated without end, with any steps between forms that differ by under 0.35 Å, which are taken to have no barrier and aren't listed. Energies here are r²SCAN's with the quicker settings, which can be 0.1 eV or more off, over form A, which is the lowest. A form with no energy wasn't fully relaxed in DFT, and its shape may be a learned potential's. A is in none of these hops, so the barrier includes their forms' height over it, and reaching them from A may cost more.", "forms": {"A": {"energy, eV": 0.0, "form": "The guest is on a site of Pd, 0.05 Å from its centre. Site with no atom of its own within 0.7 Å: Pd (2.7 Å from the guest). An atom of Pd (3.0 Å from the guest) lies off the sites, or shares one. An atom of Pd (3.0 Å from the guest) lies off the sites, or shares one.", "guest's nearest atoms' distances, Å": {"Pd": [2.87, 2.88, 2.88, 2.89, 2.89, 2.89, 2.89, 2.95, 2.95, 2.95, 2.95, 2.97, 2.97]}}, "B": {"energy, eV": 0.07, "form": "The guest lies 1.38 Å from the nearest site, which is one of Pd. Sites with no atom of their own within 0.7 Å: Pd (1.4 Å from the guest), Pd (1.4 Å from the guest). An atom of Pd (2.2 Å from the guest) lies off the sites, or shares one. An atom of Pd (2.2 Å from the guest) lies off the sites, or shares one.", "guest's nearest atoms' distances, Å": {"Pd": [2.22, 2.22, 2.6, 2.6, 2.6, 2.6]}}, "C": {"energy, eV": null, "form": "The guest is on a site of Pd, 0.62 Å from its centre. An atom of Pd (2.3 Å from the guest) lies off the sites, or shares one.", "guest's nearest atoms' distances, Å": {"Pd": [2.31, 2.56, 2.56, 2.57, 2.58, 2.91, 2.92, 2.93, 2.94]}}}, "hops": [{"from": "B", "to": "C", "in which": "an atom of Pd moves 1.25 Å and the guest moves 1.06 Å", "top, eV": 0.22}, {"from": "C", "to": "B", "in which": "an atom of Pd moves 1.25 Å and the guest moves 1.06 Å", "top, eV": 0.22}]}, "notes_on_the_results": {"doubts": ["The fixed cell holds 0.54 eV of strain with the lowest interstitial, and in a larger one its energy would probably be lower by half of that or more.", "The fixed cell holds 0.39 eV of strain with the highest saddle, and in a larger one its energy would probably be lower by half of that or more."]}, "run_times": ["a perfect crystal, relaxed in r²SCAN in VASP, 3 runs (1 atoms): 55 to 82 s each on 32 vCPUs (AMD EPYC).", "a perfect crystal, relaxed in PBEsol in VASP, 2 runs (1 atoms): 44 to 87 s each on 32 vCPUs (AMD EPYC).", "a perfect crystal, relaxed in RPBE in VASP, 2 runs (1 atoms): 51 to 67 s each on 32 vCPUs (AMD EPYC).", "a perfect crystal, relaxed in r²SCAN+rVV10 in VASP, 2 runs (1 atoms): 38 to 64 s each on 32 vCPUs (AMD EPYC).", "a reference gas, relaxed in r²SCAN in VASP, with its vibrations (1 atoms): 55 s on 16 vCPUs (AMD EPYC).", "a reference gas, relaxed in PBEsol in VASP, with its vibrations (1 atoms): 25 s on 16 vCPUs (Intel Xeon).", "a reference gas, relaxed in RPBE in VASP, with its vibrations (1 atoms): 31 s on 16 vCPUs (AMD EPYC).", "a reference gas, relaxed in r²SCAN+rVV10 in VASP, with its vibrations (1 atoms): 80 s on 16 vCPUs (Intel Xeon).", "single points in r²SCAN and r²SCAN+rVV10 in VASP, with Bader charges by critic2, and r²SCAN's levels on the fine mesh, 6 runs (108 to 109 atoms): 4,561 to 9,319 s each on 32 vCPUs (AMD EPYC, Intel Xeon).", "a PBEsol single point in VASP, on the coarse mesh, 6 runs (108 to 109 atoms): 579 to 1,103 s each on 16 vCPUs (AMD EPYC, Intel Xeon).", "a RPBE single point in VASP, on the coarse mesh, 6 runs (108 to 109 atoms): 672 to 1,617 s each on 16 vCPUs (AMD EPYC, Intel Xeon).", "a search for forms and paths with the learned potential PET-OMat-S 1.0, which only proposes structures (109 atoms): 254 s on 8 vCPUs (AMD EPYC).", "a search for forms and paths with the learned potential PET-MAD-S 1.6, which only proposes structures (109 atoms): 854 s on 8 vCPUs (AMD EPYC).", "the choice of the next runs, with any further paths from the learned potential PET-OMat-S 1.0, 14 runs: 3 to 60 s each on 4 vCPUs (AMD EPYC, Intel Xeon).", "a r²SCAN single point in VASP, to screen a proposed structure, 27 runs (109 atoms): 789 to 2,200 s each on 16 vCPUs (AMD EPYC, Intel Xeon).", "a r²SCAN relaxation in VASP, with the guest's force constants, 3 runs (109 atoms): 2,318 to 4,500 s each on 32 vCPUs (AMD EPYC, Intel Xeon).", "a r²SCAN search for a saddle in VASP, with the guest's force constants and a descent to its ends, 3 runs (109 atoms): 4,286 to 6,210 s each on 32 vCPUs (AMD EPYC, Intel Xeon).", "a r²SCAN search for a saddle in VASP, from an elastic band, with the guest's force constants and a descent to its ends, 3 runs (109 atoms): 15,970 to 24,479 s each on 32 vCPUs (AMD EPYC).", "PBEsol single points in VASP, with and without spin, 2 runs (109 atoms): 2,287 to 2,383 s each on 16 vCPUs (AMD EPYC, Intel Xeon)."]}